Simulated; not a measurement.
{"material": "Fm-3m Co(100) on I-42d CuAlSe₂(103)", "family": "metals on semiconductors and insulators", "design": {"substrate": "CuAlSe2", "film": "Co Fm-3m", "fit": 1}, "method": "One abrupt interface between two stoichiometric slabs in vacuum, at 0 K, with the film strained to the substrate. Indices are on the axes of each space group's standard setting. Each crystal was relaxed beforehand in r²SCAN+rVV10 in VASP. The learned potential PET-MAD ranked its faces and endings, and with D3 chose the arrangement, and but for magnetic metals and some other magnets set the film's thinning and inner displacements and each slab's far face, which DFT holds as they are. r²SCAN+rVV10 in our DFT code (PAW, 480 eV, dipole correction) relaxed up to 6 Å on each side of the interface, and the same atoms of each slab alone, for up to three pairs of endings. The values are those of the pair with the highest work of separation less the cost of its two cuts, which is the potential's less what the bare slabs gain in DFT. Band edges are those of the unstrained bulk crystals in HSE06, plus any spin–orbit shift from r²SCAN in VASP, lined up by the atoms' potentials in each slab's middle, and followed to the interface along any field there.", "check_against_measurements": {"summary": "The barriers were compared with published measurements on 249 pairs, whatever face was measured and with a pair's two barriers related by its measured gap, and were 0.45 eV off for electrons and 0.53 for holes (root mean square), with the largest misses on wide gaps. Their differences between two substrates under one metal beat predicting none, though for electrons only narrowly without the gaps of over 5 eV, but those between two metals on one substrate didn't: they were 0.44 eV off against 0.38, though 70% of those measured at 0.2 eV or more had the right sign. The works were compared with those of 62 pairs, mostly from liquid drops on ceramics or glass and then raised by 28% (the median by which the solid metals' calculated surface energies exceed their liquids' measured surface tensions), and were 0.76 J/m² too high on average, most of all on nitrides, SiC and diamond, and their differences were worse than predicting none (1.04 against 0.54 J/m²). The dipole is unchecked. Where two metals' barriers were calculated to differ by 0.65 eV or more, the measured difference was typically a third of that, so a ranking of metals is the calculation's, and may not hold in real contacts. The 25 electron barriers that were calculated at 0.6 eV or less, with 1.5 eV or more for holes, were 0.5 eV too low on average. About a fifth of the library was added after this comparison: most of its magnets, ordered alloys and semimetals, every crystal of over 24 atoms, and those with Pr, Nd or a noble gas. Eleven electron barriers with those metals, seven of them Cr's, were then 0.77 eV off, or 0.43 without Cr on BN, which was 2.2 eV too low. Three more were stopped unfinished.", "properties": {"electron barrier": {"bar": "missed, with an error in a change of substrate of 0.63 eV, against a bar of 0.40 and 1.31 for predicting no change", "least_change_taken_as_resolved": "0.65 eV"}, "hole barrier": {"bar": "missed, with an error in a change of substrate of 0.80 eV, against a bar of 0.40 and 1.71 for predicting no change", "least_change_taken_as_resolved": "0.8 eV"}}, "failed": {"a barrier's change between two metals on one substrate": "an error of 0.44 eV, against a bar of 0.40 and 0.38 for predicting no change", "work of separation": "an error in a change of 1.04 J/m², against a bar of 0.45 and 0.54 for predicting no change"}}, "warnings": ["Nothing tests how far the two crystals would react in time, or whether this interface could be grown. Other faces, endings or oxygen contents can give very different values."], "caution": "Some of these results are doubtful; see the notes after them.", "substrate": {"formula": "CuAlSe2", "space_group": "I-42d", "lattice_lengths_A": [5.575, 5.575, 11.013], "face": "(103)", "cells_in_the_ending": 1, "outer_planes_before_relaxing": "Cu, Se at 0.4 Å, Cu at 0.8 Å, Se at 1.1 Å", "on_the_relaxed_bare_face": "each element's outermost atom lies at a depth of 0.0 Å for Se, 0.8 Å for Cu and 1.9 Å for Al", "hse06_gap_eV": 2.31, "r2scan_rvv10_gap_without_spin_orbit_coupling_eV": 1.52, "spin_orbit_coupling_included": true, "bare_ionisation_energy_eV": 6.13, "bare_electron_affinity_eV": 3.82}, "film": {"formula": "Co", "space_group": "Fm-3m", "lattice_lengths_A": [3.502, 3.502, 3.502], "face": "(100)", "cells_in_the_ending": 1, "outer_planes_before_relaxing": "Co, Co at 1.8 Å", "note": "The lattice lengths are the unstrained crystal's, and the bare levels the strained film's.", "bare_work_function_eV": 4.45}, "fit": "9 cells of Co(100) on 1 of CuAlSe₂(103), with [01-3] along [010], in 55.8 Å² and 127 atoms; the film is strained by +3.4% and −2.2% in the plane and −0.7% along its normal", "values": {"electron_barrier_eV": 1.08, "hole_barrier_eV": 1.23, "work_of_separation_J_per_m2": 1.82, "shortest_distance_across_A": 2.35, "interface_dipole_eV": -0.45}, "standard_errors": {}, "definitions": {"electron_barrier_eV": "The substrate's conduction edge less the Fermi level.", "hole_barrier_eV": "The Fermi level less the substrate's valence edge.", "work_of_separation_J_per_m2": "The energy to part the interface into two relaxed slabs, with the film still strained.", "shortest_distance_across_A": "The shortest distance between an atom of the substrate and one of the film.", "interface_dipole_eV": "How far joining raises the film's levels against the substrate's, from where a common vacuum level puts them."}, "search": ["the learned potential PET-MAD, with D3's dispersion, relaxed 32 placings of 2 pairs of endings, and has a work of separation of 2.67 J/m² for this one", "CuAlSe₂ ends, before relaxing and in one cell of its face, in Cu, Se at 0.4 Å, Cu at 0.8 Å, Se at 1.1 Å", "the potential has no spin, and was given Ni in place of Co", "in the search, ferromagnetic Co kept its bulk's structure throughout"], "other_endings": ["in the same DFT with CuAlSe₂ ending in Se, Al at 0.4 Å, Se at 0.8 Å, Al at 1.2 Å, which ranks 0.07 J/m² behind: electron barrier 1.08 eV, hole barrier 1.23 eV, dipole −0.82 eV and work of separation 1.76 J/m², with a bare ionisation energy of 6.51 eV for CuAlSe₂ and Co–Se nearest across (its joined cell's furthest atom, of Al, moved 0.92 Å)"], "bonding": "shortest distance across 2.35 Å (Co–Se, the film's atom first); contacts within 1.17 times their covalent radii and 0.7 Å of both atoms' shortest: Co–Se 16.1 per nm² at 2.35–2.59 Å, Co–Al 7.2 per nm² at 2.43–2.61 Å, Co–Cu 14.3 per nm² at 2.45–2.59 Å", "structure": {"cell_A": [[5.575, 0.0, 0.0], [-2.788, 10.013, 0.0], [0.0, 0.0, 50.4]], "symbols": "Se Al Se Al Se Cu Se Cu Se Al Se Al Se Cu Se Cu Se Al Se Al Se Cu Se Cu Se Al Se Al Se Cu Se Cu Se Al Se Al Se Cu Se Cu Se Al Se Al Se Cu Se Cu Se Al Se Al Se Cu Se Cu Se Al Se Al Se Cu Se Cu Co Co Co Co Co Co Co Co Co Co Co Co Co Co Co Co Co Co Co Co Co Co Co Co Co Co Co Co Co Co Co Co Co Co Co Co Co Co Co Co Co Co Co Co Co Co Co Co Co Co Co Co Co Co Co Co Co Co Co Co Co Co Co", "substrate_atoms": 64, "positions_from_the_learned_potential_A": [[4.12, 0.87, 7.43], [2.25, 9.25, 8.64], [1.42, 7.02, 8.31], [2.39, 5.33, 9.6], [1.45, 3.22, 9.34], [3.15, 1.11, 9.53], [-1.41, 9.39, 10.08], [0.2, 7.5, 10.33], [-1.24, 5.59, 10.89], [0.03, 3.53, 11.2], [4.18, 1.66, 11.64], [2.83, 9.79, 12.01], [1.41, 7.89, 12.4], [2.79, 5.92, 12.7], [1.38, 4.02, 13.16], [2.79, 2.1, 13.54], [1.39, 0.17, 13.92], [-0.0, 8.27, 14.31], [-1.38, 6.35, 14.69], [-0.0, 4.43, 15.08], [4.18, 2.52, 15.47], [-0.0, 0.59, 15.84], [1.38, 8.68, 16.23], [2.79, 6.76, 16.61], [1.39, 4.83, 16.99], [2.79, 2.91, 17.38], [1.41, 0.99, 17.76], [-0.0, 9.08, 18.14], [-1.39, 7.17, 18.53], [-0.0, 5.24, 18.91], [4.17, 3.32, 19.29], [-0.0, 1.4, 19.68], [1.39, 9.48, 20.05], [2.79, 7.57, 20.44], [1.41, 5.65, 20.83], [2.79, 3.73, 21.21], [1.39, 1.82, 21.6], [-0.0, 9.9, 21.98], [-1.41, 7.98, 22.36], [-0.0, 6.06, 22.74], [4.18, 4.13, 23.12], [-0.0, 2.21, 23.51], [4.19, 0.29, 23.89], [2.79, 8.38, 24.27], [1.39, 6.47, 24.66], [2.79, 4.54, 25.04], [1.38, 2.62, 25.42], [2.79, 0.7, 25.81], [-1.39, 8.78, 26.18], [0.05, 6.91, 26.59], [-1.33, 4.98, 26.88], [-0.08, 2.99, 27.25], [4.15, 1.08, 27.73], [2.92, 9.29, 28.31], [1.46, 7.34, 28.48], [2.82, 5.4, 28.68], [1.39, 3.52, 29.04], [2.61, 1.55, 29.59], [-1.0, 9.44, 30.17], [1.06, 6.96, 30.89], [3.48, 5.76, 30.98], [0.14, 4.6, 30.78], [4.35, 2.33, 31.04], [2.33, 9.14, 30.81], [4.81, 0.74, 42.97], [0.93, 1.29, 41.23], [4.81, 0.74, 39.49], [0.93, 1.29, 37.75], [4.81, 0.74, 36.01], [0.93, 1.29, 34.27], [4.81, 0.74, 32.53], [3.88, 4.07, 42.97], [0.0, 4.63, 41.23], [3.88, 4.07, 39.49], [0.0, 4.63, 37.75], [3.88, 4.07, 36.01], [0.0, 4.63, 34.27], [3.88, 4.07, 32.53], [0.47, 2.96, 42.97], [2.17, 3.52, 41.23], [0.47, 2.96, 39.49], [2.17, 3.52, 37.75], [0.47, 2.96, 36.01], [2.17, 3.52, 34.27], [0.47, 2.96, 32.53], [2.64, 1.85, 42.97], [4.34, 2.41, 41.23], [2.64, 1.85, 39.49], [4.34, 2.41, 37.75], [2.64, 1.85, 36.01], [4.34, 2.41, 34.27], [2.64, 1.85, 32.53], [2.95, 7.41, 42.97], [-0.92, 7.97, 41.23], [2.95, 7.41, 39.49], [-0.92, 7.97, 37.75], [2.95, 7.41, 36.01], [-0.92, 7.97, 34.27], [2.95, 7.41, 32.53], [-0.46, 6.3, 42.97], [1.24, 6.86, 41.23], [-0.46, 6.3, 39.49], [1.24, 6.86, 37.75], [-0.46, 6.3, 36.01], [1.24, 6.86, 34.27], [-0.46, 6.3, 32.53], [1.71, 5.19, 42.97], [3.41, 5.74, 41.23], [1.71, 5.19, 39.49], [3.41, 5.74, 37.75], [1.71, 5.19, 36.01], [3.41, 5.74, 34.27], [1.71, 5.19, 32.53], [-1.39, 9.64, 42.97], [3.1, 0.18, 41.23], [-1.39, 9.64, 39.49], [3.1, 0.18, 37.75], [-1.39, 9.64, 36.01], [3.1, 0.18, 34.27], [-1.39, 9.64, 32.53], [0.78, 8.52, 42.97], [2.48, 9.08, 41.23], [0.78, 8.52, 39.49], [2.48, 9.08, 37.75], [0.78, 8.52, 36.01], [2.48, 9.08, 34.27], [0.78, 8.52, 32.53]], "relaxed_positions_A": [[4.12, 0.87, 7.43], [2.25, 9.25, 8.64], [1.42, 7.02, 8.31], [2.39, 5.33, 9.6], [1.45, 3.22, 9.34], [3.15, 1.11, 9.53], [-1.41, 9.39, 10.08], [0.2, 7.5, 10.33], [-1.24, 5.59, 10.89], [0.03, 3.53, 11.2], [4.18, 1.66, 11.64], [2.83, 9.79, 12.01], [1.41, 7.89, 12.4], [2.79, 5.92, 12.7], [1.38, 4.02, 13.16], [2.79, 2.1, 13.54], [1.39, 0.17, 13.92], [0.0, 8.27, 14.31], [-1.38, 6.35, 14.69], [0.0, 4.43, 15.08], [4.18, 2.52, 15.47], [0.0, 0.59, 15.84], [1.38, 8.68, 16.23], [2.79, 6.76, 16.61], [1.39, 4.83, 16.99], [2.79, 2.91, 17.38], [1.41, 0.99, 17.76], [0.0, 9.08, 18.14], [-1.39, 7.17, 18.53], [0.0, 5.24, 18.91], [4.17, 3.32, 19.29], [0.0, 1.4, 19.68], [1.39, 9.48, 20.05], [2.79, 7.57, 20.44], [1.41, 5.65, 20.83], [2.79, 3.73, 21.21], [1.39, 1.82, 21.6], [0.0, 9.9, 21.98], [-1.41, 7.98, 22.36], [0.0, 6.06, 22.74], [4.18, 4.13, 23.12], [0.0, 2.21, 23.51], [4.19, 0.29, 23.89], [2.79, 8.38, 24.27], [1.39, 6.47, 24.66], [2.79, 4.54, 25.04], [1.38, 2.62, 25.42], [2.79, 0.7, 25.81], [-1.39, 8.78, 26.18], [0.03, 6.91, 26.57], [-1.32, 4.96, 26.85], [-0.08, 2.99, 27.25], [4.17, 1.07, 27.67], [2.88, 9.25, 28.28], [1.43, 7.33, 28.44], [2.78, 5.39, 28.58], [1.36, 3.52, 29.06], [2.62, 1.54, 29.48], [-1.02, 9.44, 30.02], [1.09, 6.97, 30.85], [3.52, 5.79, 30.85], [0.14, 4.56, 30.86], [4.33, 2.23, 30.99], [2.35, 9.18, 30.85], [4.82, 0.74, 43.03], [0.94, 1.3, 41.29], [4.82, 0.74, 39.55], [0.94, 1.3, 37.81], [4.81, 0.73, 36.08], [0.95, 1.27, 34.36], [4.81, 0.72, 32.72], [3.89, 4.08, 43.03], [0.01, 4.64, 41.29], [3.89, 4.08, 39.55], [0.01, 4.64, 37.81], [3.89, 4.09, 36.07], [0.01, 4.64, 34.31], [3.88, 4.07, 32.63], [0.48, 2.97, 43.03], [2.18, 3.52, 41.29], [0.48, 2.97, 39.55], [2.18, 3.52, 37.81], [0.49, 2.97, 36.08], [2.2, 3.54, 34.33], [0.53, 2.93, 32.72], [2.65, 1.85, 43.03], [4.35, 2.41, 41.29], [2.65, 1.85, 39.55], [4.35, 2.41, 37.81], [2.65, 1.86, 36.09], [4.36, 2.42, 34.39], [2.65, 1.85, 32.69], [2.96, 7.42, 43.03], [-0.91, 7.97, 41.29], [2.96, 7.42, 39.55], [-0.91, 7.97, 37.81], [2.95, 7.42, 36.07], [-0.93, 7.98, 34.3], [2.95, 7.44, 32.6], [-0.45, 6.3, 43.03], [1.25, 6.86, 41.29], [-0.45, 6.3, 39.55], [1.25, 6.86, 37.81], [-0.45, 6.31, 36.06], [1.25, 6.86, 34.31], [-0.45, 6.31, 32.61], [1.72, 5.19, 43.03], [3.42, 5.75, 41.29], [1.72, 5.19, 39.55], [3.42, 5.75, 37.81], [1.71, 5.2, 36.07], [3.43, 5.76, 34.36], [1.75, 5.17, 32.62], [-1.38, 9.64, 43.03], [3.11, 0.19, 41.29], [-1.38, 9.64, 39.55], [3.11, 0.19, 37.81], [-1.38, 9.63, 36.08], [3.1, 0.19, 34.35], [-1.37, 9.68, 32.57], [0.79, 8.53, 43.03], [2.49, 9.09, 41.29], [0.79, 8.53, 39.55], [2.49, 9.09, 37.81], [0.79, 8.52, 36.06], [2.5, 9.07, 34.33], [0.78, 8.59, 32.65]], "largest_force_eV_per_A": 0.054}, "notes_on_the_results": {"known_limit": "Against measurements of liquid metals on crystals with a gap, this method's works of separation did worse than predicting no change. They are those of ideal, clean faces, and can be many times the measured ones, above all on diamond, SiC and nitrides. Our DFT code often warns that a k-mesh, which is shifted off Γ, lacks the crystal's symmetry. For 107 bulk crystals with that warning, the HSE06 gaps were within 0.1 eV of VASP's. Its effect on the slabs is untested. ", "warnings": ["The joined cell has rearranged, moving an atom of Cu in CuAlSe₂ by 1.4 Å, and another search could end elsewhere.", "The crystals have begun to react or mix, and the values include that. These atoms have lost at least half of their shortest bonds to their own crystal, and are bonded to the other: 1 Cu of CuAlSe₂ (from Se to Co)."]}, "run_times": ["structure search with the learned potential PET-MAD and D3 (127 atoms): 309 s on 16 vCPUs (AMD EPYC).", "r²SCAN+rVV10 potentials and edges of a bulk crystal in our DFT code (8 atoms): 7 s on 16 vCPUs (AMD EPYC).", "HSE06 band edges of a bulk crystal in our DFT code (8 atoms): 10 s on 16 vCPUs (AMD EPYC).", "r²SCAN+rVV10 relaxation of a slab in our DFT code, 5 runs (63 to 127 atoms): 87 to 2,960 s each on 16 vCPUs (AMD EPYC).", "r²SCAN+rVV10 single point of a slab in our DFT code, 2 runs (127 atoms): 754 to 833 s each on 60 vCPUs (AMD EPYC).", "r²SCAN+rVV10 single point of a slab in our DFT code, 3 runs (63 to 64 atoms): 91 to 276 s each on 16 vCPUs (AMD EPYC, Intel Xeon)."]}